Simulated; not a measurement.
{"series": "Grain boundaries in TiN (rock salt): the misorientation of the (310) twin, on other planes through [001]", "what_changes": "the plane's inclination to (310)", "about": "These values are gathered from the members' own records, and the series may have further members that aren't given here. A pair of members is compared in the methods that have both. The methods disagree on it if two put it in opposite orders, each by more than any stated margin, and it's otherwise too close to tell if one is within that margin. Signs are counted likewise. A percentage is null where the mean size is within the margin. Agreement between methods doesn't show that they're right.", "quantities": [{"quantity": "the boundary's energy, in J/m²", "methods_and_checks": ["DFT at 0 K in the DFT code, on the lowest form that a search with potentials found, but for any that was set aside. r²SCAN relaxed it, and PBEsol and RPBE are single points, scaled to their own bulk volumes. The boundary has the crystal's own composition. The parted faces keep the boundary's repeat, with no larger reconstruction, and may keep part of the boundary. A larger repeat or a further search may find a weaker cut. Our energies of conducting compounds' boundaries have no lab check, as we found no usable measurement."], "members": [{"member": "0.0°, Σ5 (310)[001] symmetric tilt boundary", "r²SCAN": 1.994, "PBEsol": 2.095, "RPBE": 1.685}, {"member": "18.4°, Σ5 (430)/(100)[001] asymmetric tilt boundary", "r²SCAN": 2.055, "PBEsol": 2.186, "RPBE": 1.668}, {"member": "26.6°, Σ5 (110)/(7-10)[001] asymmetric tilt boundary", "note": "The grains are distorted even in their middles (an atom's neighbours lie up to 0.13 Å from their places), so the two boundaries interact. ", "r²SCAN": 2.018, "PBEsol": 2.153, "RPBE": 1.61}, {"member": "45.0°, Σ5 (210)[001] symmetric tilt boundary", "r²SCAN": 1.81, "PBEsol": 1.956, "RPBE": 1.374}], "agreement": {"margin": 0.02, "all methods": {"on_each_member's_sign": {"agree": 4, "disagree": 0}, "on_each_pair's_order": {"agree": 4, "disagree": 1, "too_close_to_tell": 1}}, "PBEsol against r²SCAN": {"on_each_member's_sign": {"agree": 4, "disagree": 0}, "on_each_pair's_order": {"agree": 6, "disagree": 0}, "mean_difference": 0.128, "mean_absolute_difference_as_percent_of_the_mean_size": 6.5, "mean_absolute_difference_in_changes_between_members_as_percent_of_their_mean_size": 18.3}, "RPBE against r²SCAN": {"on_each_member's_sign": {"agree": 4, "disagree": 0}, "on_each_pair's_order": {"agree": 4, "disagree": 1, "too_close_to_tell": 1}, "mean_difference": -0.385, "mean_absolute_difference_as_percent_of_the_mean_size": 19.6, "mean_absolute_difference_in_changes_between_members_as_percent_of_their_mean_size": 53.0}}}, {"quantity": "the work of separation, in J/m²", "methods_and_checks": ["DFT at 0 K in the DFT code, on the lowest form that a search with potentials found, but for any that was set aside. r²SCAN relaxed it, and PBEsol and RPBE are single points, scaled to their own bulk volumes. The boundary has the crystal's own composition. The parted faces keep the boundary's repeat, with no larger reconstruction, and may keep part of the boundary. A larger repeat or a further search may find a weaker cut. Our energies of conducting compounds' boundaries have no lab check, as we found no usable measurement."], "members": [{"member": "0.0°, Σ5 (310)[001] symmetric tilt boundary", "r²SCAN": 2.0, "PBEsol": 2.01, "RPBE": 1.23}, {"member": "18.4°, Σ5 (430)/(100)[001] asymmetric tilt boundary", "r²SCAN": 2.13, "PBEsol": 2.06, "RPBE": 1.47}, {"member": "26.6°, Σ5 (110)/(7-10)[001] asymmetric tilt boundary", "note": "The grains are distorted even in their middles (an atom's neighbours lie up to 0.13 Å from their places), so the two boundaries interact. ", "r²SCAN": 1.89, "PBEsol": 1.83, "RPBE": 1.2}, {"member": "45.0°, Σ5 (210)[001] symmetric tilt boundary", "r²SCAN": 2.73, "PBEsol": 2.68, "RPBE": 2.04}], "agreement": {"margin": 0.04, "all methods": {"on_each_member's_sign": {"agree": 4, "disagree": 0}, "on_each_pair's_order": {"agree": 5, "disagree": 0, "too_close_to_tell": 1}}, "PBEsol against r²SCAN": {"on_each_member's_sign": {"agree": 4, "disagree": 0}, "on_each_pair's_order": {"agree": 6, "disagree": 0}, "mean_difference": -0.0425, "mean_absolute_difference_as_percent_of_the_mean_size": 2.2, "mean_absolute_difference_in_changes_between_members_as_percent_of_their_mean_size": 9.4}, "RPBE against r²SCAN": {"on_each_member's_sign": {"agree": 4, "disagree": 0}, "on_each_pair's_order": {"agree": 5, "disagree": 0, "too_close_to_tell": 1}, "mean_difference": -0.702, "mean_absolute_difference_as_percent_of_the_mean_size": 32.1, "mean_absolute_difference_in_changes_between_members_as_percent_of_their_mean_size": 12.5}}}, {"quantity": "the excess volume, in Å³/Å²", "methods_and_checks": ["DFT at 0 K in the DFT code, on the lowest form that a search with potentials found, but for any that was set aside. r²SCAN relaxed it, and PBEsol and RPBE are single points, scaled to their own bulk volumes. The boundary has the crystal's own composition. The parted faces keep the boundary's repeat, with no larger reconstruction, and may keep part of the boundary. A larger repeat or a further search may find a weaker cut. Our energies of conducting compounds' boundaries have no lab check, as we found no usable measurement."], "members": [{"member": "0.0°, Σ5 (310)[001] symmetric tilt boundary", "r²SCAN": 0.64}, {"member": "18.4°, Σ5 (430)/(100)[001] asymmetric tilt boundary", "r²SCAN": 0.83}, {"member": "26.6°, Σ5 (110)/(7-10)[001] asymmetric tilt boundary", "note": "The grains are distorted even in their middles (an atom's neighbours lie up to 0.13 Å from their places), so the two boundaries interact. ", "r²SCAN": 0.86}, {"member": "45.0°, Σ5 (210)[001] symmetric tilt boundary", "r²SCAN": 0.96}]}]}